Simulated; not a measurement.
{"property": "nucleation of a metal on a surface: a small cluster, flat against heaped", "metal": "Fe", "atoms": 2, "substrate": "Si(111), with one CH₃ on each top Si atom", "series": ["Fe clusters on Si(111), with one CH₃ on each top Si atom, by the number of atoms", "Clusters of 2 atoms on Si(111), with one CH₃ on each top Si atom, by the metal", "Clusters of 2 Fe atoms, by the substrate"], "slab": "The slab was cut from the bulk crystal, with 3 bilayers and an H-capped back. The lowest bilayer and its H are held. Its cell has 99 atoms. A cluster on top may be only metastable, and bindings can't be compared between metals here.", "method": "Plane-wave PAW DFT, with a dipole correction, a 2×2 k-mesh and 0.03 eV of Gaussian smearing, from which the energies are extrapolated to none. r²SCAN+rVV10 (cutoff 510 eV) chose the structures. PBEsol (510 eV) and rev-vdW-DF2 (510 eV) relaxed those again wherever they give a value, with no wider search. All are on r²SCAN+rVV10's lattice. HSE06+D3(BJ) (510 eV) gives single points on r²SCAN+rVV10's structures. In the DFT code each final energy had a search for lower electronic states with collinear spins, which doesn't try every magnetic order. There is no spin–orbit, zero-point or thermal term, and no vibrations were calculated. The free atom is in each method's lowest state, which needn't be the real atom's.", "search": "The learned potentials PET-MAD-S v1.6.0 and PET-OMat-S v1.0.0 (with D3) and a third one relaxed 406 random, grown and altered starts, some of them as deep as the lone adatom, and any that split or came within 4.3 Å of its periodic image was dropped. r²SCAN+rVV10 at 450 eV on a 1×1 k-mesh shifted off Γ began to relax 24 of their low structures, and went on with 11, of which 4 had the full settings. A potential also chose some of the relaxations' steps, but every structure here ends on DFT's own forces (at most 0.06 eV/Å, or 0.08 in the other relaxed methods). The lone adatom was relaxed from a structure that another search had found.", "definitions": "A cluster is heaped if an atom sits on top of others, or stands over 1.2 Å above one and clearly further from the slab, so an upright one counts. Any other is called flat, and can be tilted, puckered or even three-dimensional. Either may be a saddle. One under which a bond of the slab has parted counts apart, as reacted. Reactions, alloying and defects weren't searched for. But for their difference, the energies are of the lower of flat and heaped, and a positive binding is a gain.", "known_errors": "This method missed our own marks against measurements. In r²SCAN+rVV10, dimers' binding on metals had a median error of 47% (0.09 eV; always guessing the measured median gives 34%), too strong in 6 of 14, with the right sign in 10 of 11 changes over 0.1 eV. Lone atoms' binding, nearly all on metals, had a median error of 26% (0.53 eV; always guessing the measured median gives 15%), too strong in 21 of 26, with the right sign in 48 of 62 changes over 0.1 eV. Whether the flat cluster of six is the lower gave the observed wetting in 50 of 59 pairs, and wrongly said 'wets' in 9 and 'does not wet' in 0, while guessing that metals alone are wetted gets 50. No nitride, silica or passivated face was among these. A search of twice the effort from another seed, on 25 random pairs of this sort, ended over 0.1 eV lower for 8 of 129 structures and as much higher for 1 (by at most 1.2 eV, or 11% of that one's binding against free atoms). It found 6 forms that the first hadn't, and missed 3. With a denser mesh (and a metal one layer thicker) or a wider sheet, the binding per atom of 12 clusters of four against free atoms moved by at most 0.09 eV (2%). Heaped less flat moved by at most 0.11 eV (10% of its mean size), but for one case whose new search missed the lowest heap, by 2.0 eV.", "doubts": ["Some of these results are doubtful; see the notes after them."], "note": "Its flat form's atoms differ in height by 0.9 Å, so that form isn't a level layer.", "energies_eV": {"heaped less flat, for the whole cluster (positive if flat is lower)": {"r²SCAN+rVV10": 1.32, "PBEsol": 1.48, "rev-vdW-DF2": 1.39, "HSE06+D3(BJ)": 1.33}, "binding per atom, against lone adatoms": {"r²SCAN+rVV10": 0.05, "PBEsol": 0.08, "rev-vdW-DF2": 0.06, "HSE06+D3(BJ)": 0.05}, "binding of the last atom, against a lone adatom": {"r²SCAN+rVV10": 0.1, "PBEsol": 0.15, "rev-vdW-DF2": 0.13, "HSE06+D3(BJ)": 0.09}, "energy per atom over the bulk metal": {"r²SCAN+rVV10": 1.57, "PBEsol": 1.21, "rev-vdW-DF2": 1.58}, "binding per atom, against free atoms": {"r²SCAN+rVV10": 3.31, "PBEsol": 4.45, "rev-vdW-DF2": 3.45, "HSE06+D3(BJ)": 2.22}}, "agreement_on_the_sign": {"heaped less flat, for the whole cluster (positive if flat is lower)": "all 4 methods agree", "binding per atom, against lone adatoms": "all 4 methods agree"}, "structures_in_r²SCAN+rVV10": {"surface_cell_ang": [[11.53, 0.0], [-5.77, 9.99]], "flat": {"shape": "a line", "raised_atoms": 0, "distances_between_neighbours_ang": [2.57], "each_atom's_nearest_in_the_slab_ang": ["Si 2.36, Si 2.39, Si 2.41, Si 2.41, Si 2.66, Si 2.67", "Si 2.34, Si 2.40, Si 2.40, Si 2.42, Si 2.66, Si 2.66"], "heights_over_the_clean_slab's_highest_atom_but_H_ang": [-3.46, -4.32], "largest_move_of_a_slab_atom_but_H_ang": 0.11, "bader_charge_e": 0.34, "atoms'_Hirshfeld_moments_muB": [1.9, -1.9], "moment_of_the_cell_muB": 0.0, "highest_filled_and_lowest_empty_level_on_the_mesh_from_the_vacuum_eV": [-3.54, -2.72], "binding_within_the_cluster_lifted_off_and_frozen_eV": 1.61, "binding_of_that_frozen_cluster_to_the_slab_eV": 5.02, "distance_to_its_periodic_image_ang": 9.5, "atoms_from_its_middle_ang": ["Fe 1.05 -0.61 0.43", "Fe -1.05 0.61 -0.43"], "nearest_slab_atoms_ang": ["Si -2.96 1.71 -1.19", "Si 2.97 -1.72 1.22", "Si 0.97 -0.56 -1.96", "Si 0.96 1.68 -1.17", "Si -0.98 -1.68 -1.18", "Si -0.96 -1.69 1.20", "Si 0.98 1.68 1.20", "Si -0.96 0.56 1.99", "Si 2.90 -1.68 -1.15", "Si -0.98 2.79 -1.94", "Si -2.91 -0.54 -1.94", "Si -2.89 1.67 1.19", "Si 0.99 -2.78 1.98", "Si 2.90 0.53 1.98"]}, "heaped": {"shape": "a line", "raised_atoms": 1, "distances_between_neighbours_ang": [2.37], "each_atom's_nearest_in_the_slab_ang": ["Si 2.24, Si 2.46, Si 2.46, Si 2.47", "H 2.21, H 2.22, H 2.22, Si 2.35, Si 2.35, Si 2.36, C 2.61, C 2.61"], "heights_over_the_clean_slab's_highest_atom_but_H_ang": [-3.66, -1.29], "largest_move_of_a_slab_atom_but_H_ang": 0.07, "atoms'_Hirshfeld_moments_muB": [1.9, 2.0], "moment_of_the_cell_muB": 4.0, "highest_filled_and_lowest_empty_level_on_the_mesh_from_the_vacuum_eV": [-3.15, -2.57], "binding_within_the_cluster_lifted_off_and_frozen_eV": 1.76, "binding_of_that_frozen_cluster_to_the_slab_eV": 3.54, "distance_to_its_periodic_image_ang": 11.5, "atoms_from_its_middle_ang": ["Fe -0.01 0.00 -1.18", "Fe 0.01 0.00 1.18"], "nearest_slab_atoms_ang": ["H 1.00 0.83 2.97", "H 0.25 -1.29 2.97", "H -1.23 0.43 2.97", "Si 0.00 0.00 -3.42", "Si 1.98 1.13 0.58", "Si -0.01 -2.27 0.58", "Si -1.96 1.15 0.58", "Si -1.96 -1.12 -0.19", "Si 0.01 2.26 -0.19", "Si 1.95 -1.14 -0.19", "C 1.97 1.09 2.51", "C -0.04 -2.25 2.51", "C -1.92 1.16 2.51", "Si -1.93 -1.11 -2.56", "Si 0.00 2.23 -2.56", "Si 1.93 -1.12 -2.56", "H -1.03 -2.50 2.89", "H -1.64 2.14 2.88", "H 2.69 0.36 2.89"]}}, "states_in_HSE06+D3(BJ)": {"flat": {"moment_of_the_cell_muB": 0.0, "highest_filled_and_lowest_empty_level_on_the_mesh_from_the_vacuum_eV": [-3.66, -2.53]}, "heaped": {"moment_of_the_cell_muB": 4.0, "highest_filled_and_lowest_empty_level_on_the_mesh_from_the_vacuum_eV": [-3.31, -2.37]}, "clean slab": {"band_edges_from_the_vacuum_on_a_3x3_mesh_through_Gamma_eV": [-4.23, -2.56]}, "D3's_part_of_heaped_less_flat_which_can_jump_with_coordination_eV": 0.14}, "lone_adatom": {"binding_against_the_free_atom_eV": {"r²SCAN+rVV10": 3.26, "PBEsol": 4.38, "rev-vdW-DF2": 3.39, "HSE06+D3(BJ)": 2.17}, "in_r²SCAN+rVV10": {"each_atom's_nearest_in_the_slab_ang": ["Si 2.38, Si 2.38, Si 2.38, Si 2.40, Si 2.71, Si 2.72"], "heights_over_the_clean_slab's_highest_atom_but_H_ang": [-4.28], "largest_move_of_a_slab_atom_but_H_ang": 0.03, "bader_charge_e": 0.22, "atoms'_Hirshfeld_moments_muB": [1.9], "moment_of_the_cell_muB": 2.0, "highest_filled_and_lowest_empty_level_on_the_mesh_from_the_vacuum_eV": [-3.6, -2.9]}}, "free_atom's_unpaired_electrons": {"r²SCAN+rVV10": 4.0, "PBEsol": 4.0, "rev-vdW-DF2": 4.0, "HSE06+D3(BJ)": 4.0}, "bulk_metal_cohesive_energy_eV": {"r²SCAN+rVV10": 4.88, "PBEsol": 5.66, "rev-vdW-DF2": 5.03}, "clean_slab_in_r²SCAN+rVV10": {"band_edges_from_the_vacuum_on_a_3x3_mesh_through_Gamma_eV": [-3.96, -2.72]}, "notes_on_the_results": {"doubts": ["The lone adatom lies 4.3 Å below the slab's highest atom but H, and so in the surface or a hollow of it.", "An atom of the flat cluster lies 4.3 Å below the slab's highest atom but H, and so in the surface or a hollow of it.", "An atom of the heaped cluster lies 3.7 Å below the slab's highest atom but H, and so in the surface or a hollow of it.", "The cluster that the energies use lies wholly beneath the slab's top layer, so they say nothing of how the metal binds to this surface or wets it."]}, "run_times": ["relaxations with a learned potential, and not DFT, 6 runs (100 to 101 atoms): 1 to 6 s each on one shared H100.", "search for a cluster's structures on the learned potential PET-MAD-S v1.6.0, 2 runs (100 to 101 atoms): 457 to 521 s each on 8 vCPUs (Intel Xeon).", "search for a cluster's structures on the learned potential PET-OMat-S v1.0.0, 2 runs (100 to 101 atoms): 676 to 943 s each on 8 vCPUs (AMD EPYC).", "r²SCAN+rVV10 points of a first look at a cluster, in the DFT code, 13 runs (100 to 101 atoms): 12 to 39 s each on one H100.", "r²SCAN+rVV10 points of a first look at a cluster (first steps chosen on PET-MAD-S v1.6.0, corrected to them), in the DFT code, 9 runs (100 to 101 atoms): 20 to 31 s each on one H100.", "r²SCAN+rVV10 points of a first look at a cluster (first steps chosen on PET-OMat-S v1.0.0, corrected to them), in the DFT code, 10 runs (100 to 101 atoms): 18 to 46 s each on one H100.", "r²SCAN+rVV10 points that relax a cluster, in the DFT code, 4 runs (101 atoms): 14 to 19 s each on one H100.", "r²SCAN+rVV10 points that relax a cluster (first steps chosen on PET-MAD-S v1.6.0, corrected to them), in the DFT code, 7 runs (100 to 101 atoms): 15 to 46 s each on one H100.", "r²SCAN+rVV10 points that relax a cluster, with the search for lower states, in the DFT code, 3 runs (100 to 101 atoms): 16 to 65 s each on one H100.", "r²SCAN+rVV10 points that relax a cluster, with the search for lower states (first steps chosen on PET-MAD-S v1.6.0, corrected to them), in the DFT code, 3 runs (100 to 101 atoms): 28 to 59 s each on one H100.", "search for a cluster's structures at the lone adatom's depth, on the learned potential PET-MAD-S v1.6.0, 3 runs (101 atoms): 123 to 220 s each on 16 vCPUs (AMD EPYC).", "search for a cluster's structures at the lone adatom's depth, on the learned potential PET-OMat-S v1.0.0, 3 runs (101 atoms): 87 to 142 s each on 16 vCPUs (AMD EPYC).", "r²SCAN+rVV10 points that relax a cluster (first steps chosen on PET-OMat-S v1.0.0, corrected to them), in the DFT code (101 atoms): 21 s on one H100.", "PBEsol points that relax a cluster, with the search for lower states (first steps chosen on PET-MAD-S v1.6.0, corrected to them), in the DFT code, 3 runs (100 to 101 atoms): 26 to 37 s each on one H100.", "rev-vdW-DF2 points that relax a cluster, with the search for lower states (first steps chosen on PET-MAD-S v1.6.0, corrected to them), in the DFT code, 3 runs (100 to 101 atoms): 28 to 72 s each on one H100.", "HSE06+D3(BJ) single point of a cluster on its slab, with the search for lower states, in the DFT code, 4 runs (100 to 101 atoms): 33 to 41 s each on one H100.", "r²SCAN+rVV10 single points of a cluster lifted off its slab, with the search for lower states, in the DFT code, 2 runs (2 atoms): 19 to 22 s each on one H100.", "r²SCAN+rVV10 relaxation of a clean slab (99 atoms): 93 s on 16 vCPUs (AMD EPYC).", "test of whether clusters break a slab's bonds, on the learned potential PET-MAD-S v1.6.0 (103 atoms): 241 s on 4 vCPUs (Intel Xeon).", "test of whether clusters break a slab's bonds, on the learned potential PET-OMat-S v1.0.0 (103 atoms): 201 s on 4 vCPUs (Intel Xeon).", "drawing of a cluster's random starts, 14 runs (100 to 105 atoms): 2 to 5 s each on 4 vCPUs (AMD EPYC, Intel Xeon).", "PBEsol relaxation of a clean slab, 2 runs (99 atoms): 16 to 75 s each on 16 vCPUs (AMD EPYC).", "rev-vdW-DF2 relaxation of a clean slab, 2 runs (99 atoms): 27 to 80 s each on 16 vCPUs (AMD EPYC).", "PBEsol points that relax a cluster, with the search for lower states, in the DFT code (100 atoms): 18 s on one H100.", "rev-vdW-DF2 points that relax a cluster, with the search for lower states, in the DFT code (100 atoms): 19 s on one H100.", "r²SCAN+rVV10 single point of a clean slab, with the search for lower states, in the DFT code (99 atoms): 90 s on 16 vCPUs (AMD EPYC).", "r²SCAN+rVV10 states of a free atom in the DFT code (1 atoms): 74 s on 8 vCPUs (AMD EPYC).", "r²SCAN+rVV10 relaxation of a bulk metal in the DFT code (1 atoms): 10 s on 8 vCPUs (AMD EPYC).", "r²SCAN+rVV10 single point of a clean slab, for its band edges, in the DFT code (99 atoms): 9 s on one H200.", "PBEsol single point of a clean slab, with the search for lower states, in the DFT code (99 atoms): 69 s on 16 vCPUs (AMD EPYC).", "PBEsol states of a free atom in the DFT code (1 atoms): 42 s on 8 vCPUs (AMD EPYC).", "PBEsol relaxation of a bulk metal in the DFT code (1 atoms): 9 s on 8 vCPUs (AMD EPYC).", "rev-vdW-DF2 single point of a clean slab, with the search for lower states, in the DFT code (99 atoms): 63 s on 16 vCPUs (AMD EPYC).", "rev-vdW-DF2 states of a free atom in the DFT code (1 atoms): 270 s on 8 vCPUs (AMD EPYC).", "rev-vdW-DF2 relaxation of a bulk metal in the DFT code (1 atoms): 11 s on 8 vCPUs (AMD EPYC).", "HSE06+D3(BJ) single point of a clean slab, with the search for lower states, in the DFT code (99 atoms): 29 s on one H100.", "HSE06+D3(BJ) states of a free atom in the DFT code (1 atoms): 283 s on 8 vCPUs (Intel Xeon).", "HSE06+D3(BJ) single point of a clean slab, for its band edges, in the DFT code (99 atoms): 12 s on one H200."]}